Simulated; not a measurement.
{"formula": "BaCaZnAs2", "space_group": "Cmc2_1", "property": "Raman spectrum", "method": {"name": "harmonic modes at Γ, from force constants by displacements in r²SCAN+rVV10, and Born charges and Raman tensors by perturbation theory in r²SCAN, with Placzek's formula for a powder's areas at 532 nm and 300 K, off resonance", "program": "The DFT code, with our own scripts for the modes, their symmetries and their areas", "known_error": "In our tests on 40 insulators, half of 110 measured Raman lines were met within 1.4%, and nine in ten within 7%; the line of largest area was the one that is measured strongest in 8 of 10 crystals (whose spectra we took from memory), and no efficiency was set against a measured one."}, "notes": ["Strongest means of largest area. Widths aren't calculated, and a narrow line may stand taller.", "Only a few kinds of bond are examined in naming a mode's motion, so it may also stretch others.", "Polar modes are given at their transverse frequencies, with only the Raman area that is scattered within about 15 cm⁻¹ of those. Their longitudinal and oblique waves scatter at other frequencies, and are left out of the lines, the total and the shares.", "Stability away from Γ wasn't calculated."], "caution": "Some of these results are doubtful; see the notes after them.", "values": {"lines_allowed_by_symmetry": 27, "strongest_line_cm-1": 65, "strongest_line_percent_of_area": 14, "strongest_line_efficiency_1e-9_per_cm_per_sr": 920, "total_efficiency_1e-9_per_cm_per_sr": 6400, "lines": [{"frequency_cm-1": 65, "symmetry": "A1", "area_percent_of_strongest": 27, "kinetic_energy_and_motion": "Ba 63%, Zn 19%"}, {"frequency_cm-1": 65, "symmetry": "A2", "area_percent_of_strongest": 100, "kinetic_energy_and_motion": "Ba 81%"}, {"frequency_cm-1": 76, "symmetry": "A1", "area_percent_of_strongest": 31, "kinetic_energy_and_motion": "Ba 51%, As 24%, Zn 22%"}, {"frequency_cm-1": 77, "symmetry": "B2", "area_percent_of_strongest": 1, "kinetic_energy_and_motion": "Ba 44%, As 31%, Zn 24%"}, {"frequency_cm-1": 80, "symmetry": "B1", "area_percent_of_strongest": 2, "kinetic_energy_and_motion": "Ba 61%"}, {"frequency_cm-1": 97, "symmetry": "B2", "area_percent_of_strongest": 8, "kinetic_energy_and_motion": "Ba 49%, Zn 42%"}, {"frequency_cm-1": 98, "symmetry": "A2", "area_percent_of_strongest": 38, "kinetic_energy_and_motion": "Zn 47%, As 37%"}, {"frequency_cm-1": 103, "symmetry": "A1", "area_percent_of_strongest": 5, "kinetic_energy_and_motion": "As 40%, Zn 29%, Ca 18%"}, {"frequency_cm-1": 111, "symmetry": "A1", "area_percent_of_strongest": 67, "kinetic_energy_and_motion": "As 43%, Zn 36%, Ca 18%"}, {"frequency_cm-1": 116, "symmetry": "B2", "area_percent_of_strongest": 12, "kinetic_energy_and_motion": "Ba 43%, As 28%, Zn 27%"}, {"frequency_cm-1": 117, "symmetry": "B1", "area_percent_of_strongest": 11, "kinetic_energy_and_motion": "As 67%, Zn 22%"}, {"frequency_cm-1": 128, "symmetry": "A1", "area_percent_of_strongest": 13, "kinetic_energy_and_motion": "As 45%, Ba 28%, Zn 20%"}, {"frequency_cm-1": 130, "symmetry": "B2", "area_percent_of_strongest": 9, "kinetic_energy_and_motion": "As 51%, Ba 22%, Zn 16%"}, {"frequency_cm-1": 144, "symmetry": "A2", "area_percent_of_strongest": 44, "kinetic_energy_and_motion": "As 92%"}, {"frequency_cm-1": 154, "symmetry": "A1", "area_percent_of_strongest": 87, "kinetic_energy_and_motion": "As 45%, Zn 30%, Ca 22%"}, {"frequency_cm-1": 161, "symmetry": "B2", "area_percent_of_strongest": 4, "kinetic_energy_and_motion": "As 80%"}, {"frequency_cm-1": 163, "symmetry": "A1", "area_percent_of_strongest": 86, "kinetic_energy_and_motion": "As 88%; stretches Zn–As"}, {"frequency_cm-1": 168, "symmetry": "B2", "area_percent_of_strongest": 24, "kinetic_energy_and_motion": "As 98%; stretches Zn–As"}, {"frequency_cm-1": 172, "symmetry": "A2", "area_percent_of_strongest": 2, "kinetic_energy_and_motion": "Ca 62%, As 26%"}, {"frequency_cm-1": 172, "symmetry": "B2", "area_percent_of_strongest": 2, "kinetic_energy_and_motion": "Zn 57%, As 41%; stretches Zn–As"}, {"frequency_cm-1": 183, "symmetry": "B1", "area_percent_of_strongest": 9, "kinetic_energy_and_motion": "As 53%, Zn 40%; stretches Zn–As"}, {"frequency_cm-1": 194, "symmetry": "A2", "area_percent_of_strongest": "<1", "kinetic_energy_and_motion": "Zn 38%, Ca 31%, As 30%; stretches Zn–As"}, {"frequency_cm-1": 196, "symmetry": "A1", "area_percent_of_strongest": 51, "kinetic_energy_and_motion": "Ca 70%, As 29%"}, {"frequency_cm-1": 210, "symmetry": "B2", "area_percent_of_strongest": 11, "kinetic_energy_and_motion": "Ca 76%, As 21%"}, {"frequency_cm-1": 214, "symmetry": "B1", "area_percent_of_strongest": 11, "kinetic_energy_and_motion": "Ca 63%, As 27%"}, {"frequency_cm-1": 215, "symmetry": "A1", "area_percent_of_strongest": 41, "kinetic_energy_and_motion": "Ca 46%, As 34%, Zn 19%"}, {"frequency_cm-1": 255, "symmetry": "B2", "area_percent_of_strongest": "<1", "kinetic_energy_and_motion": "Ca 93%"}], "optical_modes_by_where_symmetry_allows_them": {"Raman": "5A2", "Raman and infrared": "9A1 + 4B1 + 9B2"}, "mean_electronic_permittivity": 9.62}, "structure": {"cell": {"a": 4.327, "b": 17.239, "c": 7.05}, "sites": [["Ba", "4a", 0, 0.2016, 0], ["Ca", "4a", 0, 0.023, 0.2969], ["Zn", "4a", 0, 0.4111, 0.1373], ["As", "4a", 0, 0.1578, 0.5457], ["As", "4a", 0, 0.4442, 0.5086]], "relaxed_in": "r²SCAN+rVV10", "starting_structure": "a guess, made by putting other elements into another crystal's structure, and relaxing or resizing it with learned potentials"}, "ground_state": {"method": "r²SCAN+rVV10", "program": "dft", "energy_above_hull_meV_per_atom": 0, "magnetic_order": "none"}, "notes_on_the_results": {"notes": ["The line at 154 cm⁻¹ is 87% as strong as the strongest, so a small error could make them change places.", "A spectrum might not resolve the strongest and the line at 65.1 cm⁻¹. As one line, they would have an efficiency of 1168 × 10⁻⁹ per cm and steradian, but only vibrations that symmetry makes equal count as one line here.", "In the vibration at 65 cm⁻¹, with the largest move of an atom taken as 0.1 Å, the first-order changes of length include −0.02 to +0.02 Å for Zn–As (2.55 to 2.68 Å long, and changing most at 2.55) and −0.05 to +0.05 Å for Ba–As (3.26 to 3.32 Å long, and changing most at 3.32).", "For the three strongest lines, the sites with at least 15% of the kinetic energy are: Ba (81%) in the A2 line at 65 cm⁻¹; As1 (40%), Zn (30%) and Ca (22%) in the A1 line at 154 cm⁻¹; As2 (75%) in the A1 line at 163 cm⁻¹. An element's sites are numbered in the structure's order.", "With a least direct gap of only 0.94 eV in r²SCAN+rVV10, the Raman strengths are rough, and in our test a gap of 1.2 eV gave ZnO the wrong strongest line. They grow fast as a gap narrows, so any error in the gap shows in them, and a laser of 2.33 eV that is near the real gap, or above it, gives other strengths, by resonance.", "The remaining notes are on the crystal's structure and ground state.", "At its size, the gap in r²SCAN+rVV10 is typically 20 to 40% too narrow, by our tests, and can be under half the real one."]}, "run_times": {"this_property": ["r²SCAN+rVV10 finite-difference Γ-point phonons with their ground state (10 atoms, 120 k-points): 1.7 min on 16 vCPUs (AMD EPYC).", "r²SCAN DFPT permittivity and Born charges with their ground state (10 atoms, 120 k-points, further k-points of its own for the field's response): 68 s on 16 vCPUs (AMD EPYC).", "r²SCAN DFPT Raman tensors and χ⁽²⁾ with their ground state (10 atoms, 48 k-points, 750-point k-mesh for the density and further k-points of its own for the field's response): 42 min on 16 vCPUs (Intel Xeon).", "Together these used 12 vCPU-hours."]}}